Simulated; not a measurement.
{"series": "Thermal ALD on HfN(100) from Hf(N(CH3)2)4", "what_changes": "the co-reactant", "about": "These values are gathered from the members' own records, and the series may have further members that aren't given here. A pair of members is compared in the methods that have both. The methods disagree on it if two put it in opposite orders, each by more than any stated margin, and it's otherwise too close to tell if one is within that margin. Signs are counted likewise. A percentage is null where the mean size is within the margin. Agreement between methods doesn't show that they're right.", "quantities": [{"quantity": "the width of the film's window of self-limited growth up to 400 °C, in K (25 for each temperature in it)", "methods_and_checks": ["Our own mean-field simulations of thermal ALD on one face of the film, every 25 °C from 50 to 650 °C, with rate constants from plane-wave DFT: rev-vdW-DF2's structures and vibrations, and each functional's single points. Doses are 10 Pa of the precursor for 2 s and 100 Pa of each co-reactant for 10 s. optB88-vdW is close kin to rev-vdW-DF2, and RPBE has no dispersion, which can give a molecule a false barrier to landing. The model has only the film's own surface and buries free carbon only where a quantity says so, so it can miss the decomposition that ends a real window. It assumes that by-products never return, so that an uphill cycle can run, that a dose of Si or B limits itself, and that just one layer of a compound film can react in a cycle, and mixes freely. It also assumes that H and a co-reactant's own species don't crowd the precursor's, though in DFT's layers they do. Many windows rest on that, so a note gives rev-vdW-DF2's value with shared crowding where it differs. Each cycle has its own list of steps, whose choice can change a carbon-bearing precursor's growth hundreds of times, and decide whether there is any. A full layer can jam, since a step's products need their whole size in it, which can give a false lack of growth. Growth can be very sensitive to those sizes: making one residue 7% smaller cut one cycle's a hundredfold, and giving fragments that differ only in H their own sizes, in place of one, moved some onsets by over 200 K, in several functionals alike. Growth counts as the film's where it's near its composition, the precursor doesn't go on depositing with its residues, and no one foreign solid stays favoured, with over one atom a nm² of its foreign elements on the face, through all the doses (in unlimited growth, the precursor's) of the last cycle, or of most of the last ones where they swing. One usually is after some dose, so a real film may be impure. Growth doesn't count as self-limited where a longer dose of the precursor, or of a co-reactant with Al or Zn, was found to raise the deposit steeply, to several layers. All four functionals put every checked deposition from a halide, a carbonyl or RuO4 too far uphill, by about half of its enthalpy's mean size, so a lack of growth, or etching, may be false even where they agree. This model missed our pass mark against published processes (70% of each outcome right, and temperatures within 50 K, better than guessing their median and 75% in order). So did an earlier version, whose cases guided its changes. It ran at its own doses, on flat faces, and is fitted to no case, but wasn't built blind to any. Growth counted, self-limited or not, at any temperature that the paper tried, unless one foreign solid stayed favoured. The figures are rev-vdW-DF2's. Its new cases are too few for a pass. Of 6 processes that grew the metal, it grew it in 3, but all of those are just old cases with one more dose. In 6 that grew an oxide or a nitride, it grew no metal, but nothing else either. For 7 precursors, its temperatures of decomposition were a mean 219 K from the published ones (42% of the absolute temperature; +162 K with its sign), or 120 K (23%; +40 K) if their carbon can become graphite, against 85 K for guessing their median. Many of the published ones are only upper bounds, and one is disputed. On the old cases, which are no test of the changes, it grew the metal in 19 of the 24 that did (RPBE in 4, and rev-vdW-DF2 in 2 if every adsorbate crowds every other), and wrongly in 3 of the 11 that didn't. It was off by 78 K (16%; +58 K) in 18 lowest reported temperatures of growth, against 47 K for guessing, and by 267 K (50%; +255 K) in 8 of decomposition, or 126 K (24%; +37 K) with graphite, against 86 K. Temperatures outside 50 to 650 °C count as those ends, and without graphite 9 of the 15 precursors didn't decompose below 650 °C. Most of the processes that grew the metal burn the ligands of Ru, Rh or Ir, and none confirms the model's growth from a chloride, or of a silicide or an aluminide. The model also missed our pass mark on published processes for Co, Cu, Ni, Pt, W and four nitrides, with no silicide or aluminide among them. They were listed beforehand, but the model was then changed after runs on closely related cycles, and a few weren't calculated. In rev-vdW-DF2 it grew the metal in 13 of 15 that did (7 if every adsorbate crowds every other, and 4 in RPBE), though two of those were only a Cu precursor's own decomposition. The count stayed at 13 until more of nitrogen's steps were added, which made it 14, but that came after these results had been seen, so the gain is no test. It grew the metal in just 2 of 12 more that had been set aside as poorer tests. It grew a conducting nitride in 2 of 10 that did, and only from 450 °C. Of 28 that gave an oxide, another nitride or nothing, it wrongly grew the conductor in 11 (4 with that crowding), and nothing in 14. With O₂ or O₃ as the only co-reactant, all 12 processes of Co, Cu, Ni and W really gave oxides, but it gave the metal in 7. It was off by a mean 122 K (23% of the absolute temperature; +89 K with its sign) in 11 lowest reported temperatures of growth, most of all on the nitrides, against 79 K for guessing their median. In 11 temperatures of decomposition, many only bounds and none on Cu or Ni, it was off by 264 K (51%; +264 K), or 135 K (26%; +84 K) with graphite, against 66 K. Those figures count as 650 °C the 2 that didn't grow below that, and the 7 that didn't decompose (1 with graphite)."], "members": [{"member": "(CH3)2NNH2", "note": "On a nitride the model has only some of the states through which a real cycle may run, and the metal has to lose its halogens and organic ligands before it joins the film. That can decide the outcome, so a lack of growth may be false. In rev-vdW-DF2 a deposit of another composition grows at 225 to 650 °C, which doesn't count as the film. At 225 °C the solids gain 1.3 N for each Hf. What the precursor deposits by itself may be the film, or a solid that would soon cover the face, though it grows at this face's rates. The precursor's carbon has no sink in the model's main runs, so any that stays shuts the face, and limits the growth by assumption. A lack of deposition by the precursor alone, or a window's upper end, is therefore no sign that it's stable. In the other limit, if its carbon can also become graphite with no barrier, which may be too easy, the precursor alone first goes on depositing at 350 °C in rev-vdW-DF2. Only bare C atoms and chains become graphite, so any other fragments can jam the face, and delay that by over 100 K. Near or below the simulated amounts of NH2*, DFT's layers rebuild the face or react, so their saturation is unsure, and a real face may go on reacting.", "rev-vdW-DF2": 0.0, "r²SCAN+rVV10": 0.0, "optB88-vdW": 0.0, "RPBE": 0.0}, {"member": "(CH3)3CNH2", "note": "On a nitride the model has only some of the states through which a real cycle may run, and the metal has to lose its halogens and organic ligands before it joins the film. That can decide the outcome, so a lack of growth may be false. In rev-vdW-DF2 a deposit of another composition grows at 600 to 650 °C, which doesn't count as the film. At 600 °C the solids gain 0.13 N for each Hf. What the precursor deposits by itself may be the film, or a solid that would soon cover the face, though it grows at this face's rates. The precursor's carbon has no sink in the model's main runs, so any that stays shuts the face, and limits the growth by assumption. A lack of deposition by the precursor alone, or a window's upper end, is therefore no sign that it's stable. In the other limit, if its carbon can also become graphite with no barrier, which may be too easy, the precursor alone first goes on depositing at 350 °C in rev-vdW-DF2. Only bare C atoms and chains become graphite, so any other fragments can jam the face, and delay that by over 100 K.", "rev-vdW-DF2": 0.0, "r²SCAN+rVV10": 0.0, "optB88-vdW": 0.0, "RPBE": 0.0}, {"member": "H2 and then NH3", "note": "On a nitride the model has only some of the states through which a real cycle may run, and the metal has to lose its halogens and organic ligands before it joins the film. That can decide the outcome, so a lack of growth may be false. In rev-vdW-DF2 a deposit of another composition grows at 225 to 650 °C, which doesn't count as the film. At 225 °C the solids gain 1.3 N for each Hf. What the precursor deposits by itself may be the film, or a solid that would soon cover the face, though it grows at this face's rates. The precursor's carbon has no sink in the model's main runs, so any that stays shuts the face, and limits the growth by assumption. A lack of deposition by the precursor alone, or a window's upper end, is therefore no sign that it's stable. In the other limit, if its carbon can also become graphite with no barrier, which may be too easy, the precursor alone first goes on depositing at 350 °C in rev-vdW-DF2. Only bare C atoms and chains become graphite, so any other fragments can jam the face, and delay that by over 100 K. In rev-vdW-DF2 at 400 °C a dose converts or removes nearly all of the main solid in the one layer within reach, so with a deeper reach it might go on.", "rev-vdW-DF2": 0.0, "r²SCAN+rVV10": 0.0, "optB88-vdW": 0.0, "RPBE": 0.0}, {"member": "N2H4", "note": "On a nitride the model has only some of the states through which a real cycle may run, and the metal has to lose its halogens and organic ligands before it joins the film. That can decide the outcome, so a lack of growth may be false. In rev-vdW-DF2 a deposit of another composition grows at 225 to 650 °C, which doesn't count as the film. At 225 °C the solids gain 1.3 N for each Hf. What the precursor deposits by itself may be the film, or a solid that would soon cover the face, though it grows at this face's rates. The precursor's carbon has no sink in the model's main runs, so any that stays shuts the face, and limits the growth by assumption. A lack of deposition by the precursor alone, or a window's upper end, is therefore no sign that it's stable. In the other limit, if its carbon can also become graphite with no barrier, which may be too easy, the precursor alone first goes on depositing at 350 °C in rev-vdW-DF2. Only bare C atoms and chains become graphite, so any other fragments can jam the face, and delay that by over 100 K. Near or below the simulated amounts of NH2*, DFT's layers rebuild the face or react, so their saturation is unsure, and a real face may go on reacting.", "rev-vdW-DF2": 0.0, "r²SCAN+rVV10": 0.0, "optB88-vdW": 0.0, "RPBE": 0.0}, {"member": "NH3", "note": "On a nitride the model has only some of the states through which a real cycle may run, and the metal has to lose its halogens and organic ligands before it joins the film. That can decide the outcome, so a lack of growth may be false. In rev-vdW-DF2 a deposit of another composition grows at 225 to 650 °C, which doesn't count as the film. At 225 °C the solids gain 1.3 N for each Hf. What the precursor deposits by itself may be the film, or a solid that would soon cover the face, though it grows at this face's rates. The precursor's carbon has no sink in the model's main runs, so any that stays shuts the face, and limits the growth by assumption. A lack of deposition by the precursor alone, or a window's upper end, is therefore no sign that it's stable. In the other limit, if its carbon can also become graphite with no barrier, which may be too easy, the precursor alone first goes on depositing at 350 °C in rev-vdW-DF2. Only bare C atoms and chains become graphite, so any other fragments can jam the face, and delay that by over 100 K. Near or below the simulated amounts of NH2*, DFT's layers rebuild the face or react, so their saturation is unsure, and a real face may go on reacting.", "rev-vdW-DF2": 0.0, "r²SCAN+rVV10": 0.0, "optB88-vdW": 0.0, "RPBE": 0.0}, {"member": "NH3 and then H2", "note": "On a nitride the model has only some of the states through which a real cycle may run, and the metal has to lose its halogens and organic ligands before it joins the film. That can decide the outcome, so a lack of growth may be false. In rev-vdW-DF2 a deposit of another composition grows at 225 to 650 °C, which doesn't count as the film. At 225 °C the solids gain 1.3 N for each Hf. What the precursor deposits by itself may be the film, or a solid that would soon cover the face, though it grows at this face's rates. The precursor's carbon has no sink in the model's main runs, so any that stays shuts the face, and limits the growth by assumption. A lack of deposition by the precursor alone, or a window's upper end, is therefore no sign that it's stable. In the other limit, if its carbon can also become graphite with no barrier, which may be too easy, the precursor alone first goes on depositing at 350 °C in rev-vdW-DF2. Only bare C atoms and chains become graphite, so any other fragments can jam the face, and delay that by over 100 K.", "rev-vdW-DF2": 0.0, "r²SCAN+rVV10": 0.0, "optB88-vdW": 0.0, "RPBE": 0.0}], "agreement": {"margin": 25.0, "all methods but RPBE": {"on_each_member's_sign": {"agree": 0, "disagree": 0, "too_close_to_tell": 6}, "on_each_pair's_order": {"agree": 0, "disagree": 0, "too_close_to_tell": 15}}, "all methods": {"on_each_member's_sign": {"agree": 0, "disagree": 0, "too_close_to_tell": 6}, "on_each_pair's_order": {"agree": 0, "disagree": 0, "too_close_to_tell": 15}}, "r²SCAN+rVV10 against rev-vdW-DF2": {"on_each_member's_sign": {"agree": 0, "disagree": 0, "too_close_to_tell": 6}, "on_each_pair's_order": {"agree": 0, "disagree": 0, "too_close_to_tell": 15}, "mean_difference": 0.0, "mean_absolute_difference_as_percent_of_the_mean_size": null, "mean_absolute_difference_in_changes_between_members_as_percent_of_their_mean_size": null}, "optB88-vdW against rev-vdW-DF2": {"on_each_member's_sign": {"agree": 0, "disagree": 0, "too_close_to_tell": 6}, "on_each_pair's_order": {"agree": 0, "disagree": 0, "too_close_to_tell": 15}, "mean_difference": 0.0, "mean_absolute_difference_as_percent_of_the_mean_size": null, "mean_absolute_difference_in_changes_between_members_as_percent_of_their_mean_size": null}, "RPBE against rev-vdW-DF2": {"on_each_member's_sign": {"agree": 0, "disagree": 0, "too_close_to_tell": 6}, "on_each_pair's_order": {"agree": 0, "disagree": 0, "too_close_to_tell": 15}, "mean_difference": 0.0, "mean_absolute_difference_as_percent_of_the_mean_size": null, "mean_absolute_difference_in_changes_between_members_as_percent_of_their_mean_size": null}}}]}